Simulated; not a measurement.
{"material": "Pnma La₂S₃(101) on P-4m2 AlGaAs₂(100) [zincblende (110)]", "family": "junctions of semiconductors and insulators", "design": {"substrate": "AlGaAs2", "film": "La2S3", "fit": 1}, "method": "Our DFT code. r²SCAN+rVV10 with PAW at 480 eV and a dipole correction, on two stoichiometric slabs that meet at one interface, in vacuum. A metal's slab is about 12 Å thick, and another's about 18 to 22 Å, or less in the densest crystals. The learned potential PET-MAD, with D3, thins the strained film, relaxes each slab's far face, and searches the placings of a few stored endings. It moves a magnetic metal, and some other magnets, only as a whole, and those thin as a usual metal does. For up to three pairs of endings, DFT then relaxes up to 6 Å on each side of the interface, with the rest of the film rigid, and the same atoms of each slab alone. The values are those of the pair with the highest work of separation less the cost of its two cuts, which is the potential's less what the bare slabs gain in DFT. Band edges are the unstrained bulk crystals' in HSE06, plus spin–orbit shifts from r²SCAN in VASP where an element is as heavy as Cu (in a magnet, only with Se, Br, Te or I). They are lined up by the atoms' potentials in each slab's middle, and followed to the interface along any field there. Where a metal's carriers enter r²SCAN's own bands, they are read just behind the relaxed atoms. The crystals were relaxed once beforehand in VASP's r²SCAN+rVV10, and PET-MAD ranked their faces.", "check_against_measurements": {"summary": "The valence offsets were compared with published measurements on 103 pairs, whatever face was measured, and the conduction offsets on 40, many of them derived from measured gaps. They were 0.91 and 0.93 eV off (root mean square). Half of the valence offsets were within 0.38 eV, but 19 missed by over 1 eV, and the worst by 3.9 eV. Sorted afterwards, those with a face that is said to be made neutral by a partly filled plane, or with a warning of a field, did no better than predicting no change, and those with a gap of over 6 eV were about 1.2 eV off. The work and the dipole are unchecked. About a fifth of the library was added after this comparison: most of its magnets, ordered alloys and semimetals, every crystal of over 24 atoms, and those with Pr, Nd or a noble gas.", "properties": {"valence offset": {"bar": "missed, with a mean error in a change of 0.92 eV, against a bar of 0.35 and 1.76 for predicting no change", "least_change_taken_as_resolved": "0.95 eV"}, "conduction offset": {"bar": "missed, with a mean error in a change of 0.70 eV, against a bar of 0.35 and 1.42 for predicting no change", "least_change_taken_as_resolved": "0.95 eV"}}}, "no_result": "The band edges of bulk La₂S₃ couldn't be calculated, so no DFT was run on the interface. The electrons did not reach self-consistency.", "run_times": ["structure search with the learned potential PET-MAD and D3 (152 atoms): 266 s on 16 vCPUs (AMD EPYC).", "r²SCAN+rVV10 potentials and edges of a bulk crystal in our DFT code, 2 runs (4 to 20 atoms): 7 to 9 s each on 16 vCPUs (AMD EPYC, Intel Xeon).", "HSE06 band edges of a bulk crystal in our DFT code (4 atoms): 9 s on 16 vCPUs (AMD EPYC).", "HSE06 band edges of a bulk crystal in our DFT code (20 atoms): 6 s on 60 vCPUs (AMD EPYC)."]}